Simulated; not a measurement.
{"formula": "Fr5HBr4", "space_group": "I4/mmm", "property": "Bader charges", "method": {"name": "r²SCAN+rVV10, with Bader's analysis of the density", "program": "our DFT code", "known_error": "In our tests on over 100 crystals, our DFT code's and VASP's mean charges of an element differed by 0.01 e in the median, and by about 0.3 e at most, in perchlorates, where our DFT code's match a calculation with all the electrons."}, "notes": ["A Bader charge is not an oxidation state: in a salt it's usually smaller, and in an alloy it also counts how the atoms share the space.", "Our own script averages the atoms' charges, and gives any maximum of the density on a bond between two like atoms of a non-metal or metalloid to those atoms.", "The values leave out spin–orbit coupling.", "The remaining notes are on the crystal's structure and ground state.", "Nearly all the compounds of Fr from which the hull is built are copies of like elements' compounds, so a missing competing phase is likelier than usual.", "The gap in r²SCAN+rVV10 is typically 20 to 30% too narrow, by our tests."], "structure": {"cell": {"a": 5.152, "c": 36.022}, "sites": [["Fr", "2a", 0, 0, 0], ["Fr", "4e", 0, 0, 0.2006], ["Fr", "4e", 0, 0, 0.407], ["H", "2b", 0, 0, 0.5], ["Br", "4e", 0, 0, 0.0994], ["Br", "4e", 0, 0, 0.3036]], "relaxed_in": "r²SCAN+rVV10", "starting_structure": "a guess, made by putting other elements into another crystal's structure, with its cell estimated from like compounds, by learned potentials and a fit to DFT's volumes"}, "values": {"mean_charges_e": {"Fr": 0.83, "H": -0.78, "Br": -0.84}, "mean_basin_volumes_Å3": {"Fr": 47.5, "H": 28.8, "Br": 47.5}}, "ground_state": {"method": "r²SCAN+rVV10", "program": "our DFT code", "energy_above_hull_meV_per_atom": 66, "magnetic_order": "none"}, "notes_on_the_results": {"notes": ["The basins leave out 5% of the cell, where the density is under 0.001 electrons per bohr³."]}, "run_times": {"this_property": ["Our DFT code, r²SCAN+rVV10 single point with Bader charges (10 atoms, 81 k-points): 41 s on 4 vCPUs (Intel Xeon)."]}}